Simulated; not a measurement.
{"formula": "Ti5NbAl6", "space_group": "Immm", "property": "magnetocrystalline anisotropy and orbital moments", "method": {"name": "r²SCAN with spin–orbit coupling, in the projected form, by second variation, summed by tetrahedra", "program": "dft", "known_error": "On 20 ferromagnetic metals in our tests, given their measured structures and orders, it had the measured easy direction for 16 and the anisotropy constant within a factor of two for 10, but another order can reverse its sign. r²SCAN has no unique form for spins that can tilt. On 60 random magnets with small cells, in the DFT code but with smearing, older PAW data and coarser k-meshes, the spin–orbit part in its multicollinear form, which we trust less, differed from the projected form's by a median of 21%, and had the other sign for 6. In the projected form, second variation came within 10% of self-consistent runs for 56 of the 58 of those that had both."}, "notes": ["The anisotropy is for 0 K, and includes the dipolar energy. We haven't tested the orbital moments against measurements."], "caution": "The crystal's structure or ground state is in some doubt; see the notes after the results.", "structure": {"cell": {"a": 3.974, "b": 8.185, "c": 11.936}, "sites": [["Ti", "2a", 0, 0, 0], ["Ti", "4i", 0, 0, 0.3334], ["Ti", "4j", 0.5, 0, 0.1669], ["Nb", "2d", 0.5, 0, 0.5], ["Al", "4h", 0, 0.2514, 0.5], ["Al", "8l", 0, 0.2493, 0.1675]], "relaxed_in": "r²SCAN", "starting_structure": "a guess, made by putting other elements into another crystal's structure, and relaxing or resizing it with learned potentials"}, "values": {"anisotropy_constant_MJ_per_m3": 0.0016, "anisotropy_energy_meV_per_magnetic_atom": 0.0004, "easy_axis": "b", "hard_axis": "c", "direction_is_clear_of_the_k_point_error": false, "orbital_moments_μB": {"spins along b": {"Ti1": -0.01, "Ti2": -0.009, "Ti3": -0.011, "Nb": -0.007}, "spins along a": {"Ti1": -0.006, "Ti2": -0.008, "Ti3": -0.01, "Nb": -0.007}}}, "ground_state": {"method": "r²SCAN", "program": "dft", "energy_above_hull_meV_per_atom": 0, "magnetic_order": "ferrimagnetic", "kind_of_order_is_decided_in_this_method": false}, "notes_on_the_results": {"notes": ["In the calculated order, spins are opposed in all of the Ti2–Ti3 pairs at 2.81 Å and in all of the Ti1–Ti3 pairs at 2.81 Å. An element's sites are numbered as they come in the structure. The real crystal's pattern can be another.", "Spin–orbit coupling is added to the collinear state by second variation. In r²SCAN the spin moments within atomic spheres are Ti1 −0.51, Ti2 −0.38, Ti3 0.55, Nb 0.23 μB.", "The easiest direction comes out as b. Spins along a cost 0.0004 meV per magnetic atom more, and along c, the hardest, 0.0049. The barrier between the first two is K = 0.0016 MJ/m³, to within about 0.0010 from the k-points and how they are summed. K is too near its error, so which direction is easier isn't settled.", "In meV per magnetic atom, the energy along a less that along b is made of −0.0008 from spin–orbit coupling in second variation with smearing, −0.0002 from removing the smearing and +0.0013 from the dipolar fields between the atoms (without a sample's shape). Half the change in each element's spin–orbit energy is Ti +0.0007, Nb −0.0010, Al −0.0005. That splits what two elements cause together equally between them, and would add up to the first part if second order were exact.", "Orbital moments are means over a site's atoms, projected on orthogonalised (Löwdin) atomic orbitals, in second variation, and positive where parallel to the atom's spin.", "The dipolar part is summed over the spin density of the run without spin–orbit coupling. It leaves out each atom's field on itself, taking an atom to be all the points that lie nearest to it. With touching spheres as the atoms, it would be +0.0016 meV per magnetic atom, in place of +0.0013.", "In its projected form, r²SCAN sees the spin density only along the direction that is being tested, so a tilt of the spins away from that direction has no exchange field.", "The finest k-mesh has 3,000 points. The directions' energies are summed on it by tetrahedra, which have no smearing but converge more slowly with the k-mesh. The density, the spin and orbital moments and the elements' shares have a Gaussian smearing of 0.1 eV. The PAW data and the cutoff, of 396 eV, are the defaults of the DFT code.", "The remaining notes are on the crystal's structure and ground state.", "The magnetic order is undecided, since the lowest states are too close to rank with confidence. Only some starts reach its moments, and DFT often gives such a metal moments that the real one lacks, so this one's may not be real."]}, "run_times": {"this_property": ["r²SCAN single point (12 atoms, 375 k-points, spin-polarised): 71 s on 4 vCPUs (Intel Xeon).", "NumPy and SciPy, dipolar sum over the spin density: 9 s on 4 vCPUs (Intel Xeon).", "r²SCAN single point with force-theorem magnetic anisotropy, continued from the converged state (12 atoms, 375 k-points, 3,000-point k-mesh for the non-self-consistent bands, spin-polarised): 7.9 min on 4 vCPUs (Intel Xeon).", "Together these used 37 vCPU-minutes."]}}